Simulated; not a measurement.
{"formula": "AgSn4(PO4)6", "space_group": "P-1", "property": "band gap", "method": {"name": "HSE06, without phonons or spin–orbit coupling, but for the values that name the coupling", "program": "dft", "known_error": "We have no test on such magnets, and in our tests on 44 magnetic insulators of 3d metals HSE06 missed the measured gap by 0.7 eV on average."}, "notes": ["The least direct gap is taken within one spin.", "That is with the moments along c, and is only an estimate, since a magnet's band edges may be other states in the two methods.", "Coordinates of k are in the reciprocal axes of the conventional cell.", "The remaining notes are on the crystal's structure and ground state.", "r²SCAN can choose the wrong magnetic order, or give one to a crystal that really has none."], "caution": "The crystal's structure or ground state is in some doubt; see the notes after the results.", "structure": {"cell": {"a": 8.413, "b": 8.475, "c": 8.829, "alpha": 89.48, "beta": 62.16, "gamma": 60.27}, "sites": [["Ag", "1a", 0, 0, 0], ["Sn", "2i", 0.291, 0.3584, 0.0609], ["Sn", "2i", 0.2961, 0.8535, 0.5603], ["P", "2i", 0.2135, 0.7537, 0.2342], ["P", "2i", 0.2165, 0.5375, 0.7507], ["P", "2i", 0.4981, 0.0374, 0.2497], ["O", "2i", 0.0006, 0.0987, 0.76], ["O", "2i", 0.0303, 0.5154, 0.8052], ["O", "2i", 0.1507, 0.7374, 0.7276], ["O", "2i", 0.1931, 0.8246, 0.4038], ["O", "2i", 0.2404, 0.5625, 0.2298], ["O", "2i", 0.2731, 0.524, 0.8941], ["O", "2i", 0.3322, 0.1769, 0.2081], ["O", "2i", 0.3396, 0.159, 0.886], ["O", "2i", 0.364, 0.8898, 0.7504], ["O", "2i", 0.369, 0.0289, 0.4385], ["O", "2i", 0.3864, 0.7551, 0.0663], ["O", "2i", 0.4101, 0.3872, 0.5724]], "relaxed_in": "r²SCAN", "starting_structure": "a guess, made by putting other elements into another crystal's structure, and relaxing or resizing it with learned potentials"}, "values": {"band_gap_eV": 1.2, "gap_type": "indirect", "valence_top_at": "zone-boundary point k = (0.5, 0, 0.5)", "conduction_bottom_at": "zone-boundary point k = (0.5, 0, 0)", "least_direct_gap_eV": 1.27, "least_direct_gap_at": "zone-boundary point k = (0.5, 0, 0.5)", "band_gap_with_spin_orbit_eV": 1.2, "sizes_of_the_largest_moments_within_atomic_spheres_μB": {"Ag": 0.51, "O": 0.11}}, "ground_state": {"method": "r²SCAN", "program": "dft", "energy_above_hull_meV_per_atom": 16, "band_gap_eV": 0.26, "band_gap_with_spin_orbit_eV": 0.27, "magnetic_order": "ferromagnetic", "kind_of_order_is_decided_in_this_method": false}, "notes_on_the_results": {"notes": ["Both edges belong to the minority spin.", "Spin–orbit coupling doesn't change the gap in r²SCAN on this structure, and so is taken not to change HSE06's.", "The coupling changes the ground state's gap, and its direct gaps on average, by so little that the bands are taken not to be inverted by it.", "The remaining notes are on the crystal's structure and ground state.", "The crystal's relaxation began in space group R-3 with 35 atoms in the primitive cell, and didn't keep that symmetry.", "The magnetic order is undecided, since the lowest states are too close to rank with confidence. The spins lie 8.4 Å or more apart and hardly couple, so they would be paramagnetic at all but the lowest temperatures."]}, "run_times": {"this_property": ["HSE06 single point with band energies, 2 runs (35 atoms, 3×3×3 k-mesh, bands at 7 k-points, spin-polarised): 1.7 to 1.8 min each on 32 vCPUs (AMD EPYC)."]}}